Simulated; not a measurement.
{"formula": "KCrZrS4", "space_group": "Pm", "property": "effective masses", "method": {"name": "r²SCAN without spin–orbit coupling or phonons, as the bare bands' conductivity masses, averaged over each edge's carriers at 300 K", "program": "The DFT code and BoltzTraP2 26.3.1", "known_error": "We have no test on magnets, whose masses depend strongly on the functional."}, "notes": ["A carrier's mass is the harmonic mean over directions.", "The distance to the next band is the least at one k-point, among the states within 0.1 eV of the edge.", "The moments are held in their order, which a real crystal may have lost at 300 K. Another order, even of nearly the same energy, can halve or double a heavy mass.", "Values are capped at 50 mₑ. A heavier mass is only rough, and the interpolation's noise can make it far too light.", "The remaining notes are on the crystal's structure and ground state.", "r²SCAN can choose the wrong magnetic order, or give one to a crystal that really has none."], "caution": "The crystal's structure or ground state is in some doubt; see the notes after the results.", "values": {"electron_mass_mₑ": 0.89, "electron_masses_by_direction_mₑ": {"along b": 0.31, "along [10−1]": 11, "at 14° from [101]": 18}, "electron_density_of_states_mass_mₑ": 2.9, "effective_density_of_conduction_states_at_300_K_per_cm3": 1.2e+20, "distance_to_the_next_conduction_band_of_its_spin_eV": 0.04, "hole_mass_mₑ": 0.91, "hole_masses_by_direction_mₑ": {"along a": 0.41, "along b": 1.2, "normal to the ab plane": "over 50"}, "hole_density_of_states_mass_mₑ": 2.1, "effective_density_of_valence_states_at_300_K_per_cm3": 7.7e+19, "distance_to_the_next_valence_band_of_its_spin_eV": 0.12}, "structure": {"cell": {"a": 6.143, "b": 3.663, "c": 7.861, "beta": 104.99}, "sites": [["K", "1a", 0, 0, 0], ["Cr", "1a", 0.1425, 0, 0.5073], ["Zr", "1b", 0.6427, 0.5, 0.5034], ["S", "1a", 0.53, 0, 0.693], ["S", "1a", 0.7576, 0, 0.3161], ["S", "1b", 0.0533, 0.5, 0.6857], ["S", "1b", 0.2319, 0.5, 0.3274]], "relaxed_in": "r²SCAN", "starting_structure": "a guess, made by putting other elements into another crystal's structure, and relaxing or resizing it with learned potentials"}, "ground_state": {"method": "r²SCAN", "program": "dft", "energy_above_hull_meV_per_atom": 0, "magnetic_order": "antiferromagnetic"}, "notes_on_the_results": {"notes": ["Holes: 0.41 mₑ along a, 1.18 along b and 170 normal to the ab plane, with a harmonic mean of 0.91. Their density-of-states mass, with all bands and valleys, is 2.11 mₑ. At the edge's own wavevector, the next band of its spin lies 0.23 eV lower. Among the states within 0.1 eV of the edge, that vertical distance falls to about 0.12 eV.", "The magnetic cell is twice as large as the crystal's primitive cell. That folds the bands, so the next band can be the same one, brought from another wavevector.", "The remaining notes are on the crystal's structure and ground state.", "Without a U, the gap in r²SCAN of a compound with moments on an open d shell can be several times too narrow."]}, "run_times": {"this_property": ["r²SCAN single point with band energies, 6 runs (14 atoms, 120 k-points, spin-polarised): from 33 s (bands at 52 k-points) to 2.0 min (bands at 320 k-points) on 16 vCPUs (Intel Xeon), summing to 8.3 min.", "BoltzTraP2, band interpolation and Boltzmann transport (14 atoms, 12 bands, 769 irreducible k-points): 29 s on 4 vCPUs (AMD EPYC).", "Together these used 2.2 vCPU-hours."]}}